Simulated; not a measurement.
{"formula": "FeSc7Br12", "space_group": "R-3", "property": "band gap", "method": {"name": "HSE06, without phonons or spin–orbit coupling", "program": "dft", "known_error": "In our tests on 44 magnetic insulators of 3d metals, HSE06 missed the measured gap, mostly an edge of absorption, by 0.7 eV on average, and was usually too wide."}, "notes": ["Whether the gap is direct is judged in the zone of the magnetic cell, which is twice as large as the crystal's primitive cell and folds its bands.", "HSE06 can hold up moments and open a false gap in a compound that is really a metal, as many with one d electron or a mixed valence are.", "The remaining notes are on the crystal's structure and ground state.", "r²SCAN+rVV10 can choose the wrong magnetic order, or give one to a crystal that really has none."], "caution": "Some of these results are doubtful; see the notes after them.", "values": {"band_gap_eV": 0.47, "gap_type": "indirect", "least_direct_gap_eV": 0.54, "sizes_of_the_largest_moments_within_atomic_spheres_μB": {"Fe": 1.23, "Sc": 0.17}}, "structure": {"cell": {"a": 13.814, "c": 9.507}, "sites": [["Fe", "3a", 0, 0, 0], ["Sc", "3b", 0, 0, 0.5], ["Sc", "18f", 0.0451, 0.1619, 0.8608], ["Br", "18f", 0.0197, 0.587, 0.6608], ["Br", "18f", 0.0501, 0.1757, 0.3367]], "relaxed_in": "r²SCAN+rVV10", "starting_structure": "a guess, made by putting other elements into another crystal's structure, and relaxing or resizing it with learned potentials"}, "ground_state": {"method": "r²SCAN+rVV10", "program": "dft", "energy_above_hull_meV_per_atom": 0, "band_gap_eV": 0.11, "magnetic_order": "antiferromagnetic", "kind_of_order_is_decided_in_this_method": false}, "notes_on_the_results": {"notes": ["The moments change markedly in HSE06: one on Fe is 1.23 μB, against 0.40 μB in r²SCAN+rVV10.", "The remaining notes are on the crystal's structure and ground state.", "The magnetic order is undecided, since the lowest states are too close to rank with confidence. The spins lie 8.6 Å or more apart and hardly couple, so they would be paramagnetic at all but the lowest temperatures."]}, "run_times": {"this_property": ["HSE06 single point with band energies, 3 runs (40 atoms, 4 k-points, spin-polarised): from 2.3 min (bands at 6 k-points) to 7.2 min (bands at 19 k-points) on 32 vCPUs (Intel Xeon), summing to 16 min.", "PBEsol+U single point, 4 runs (40 atoms, 4 k-points, spin-polarised): 30 to 35 s each on 4 vCPUs (Intel Xeon), summing to 2.2 min.", "PBEsol+U search for the lowest filling of the orbitals (40 atoms, 4 k-points, spin-polarised, light settings): 91 s on 4 vCPUs (Intel Xeon).", "HSE06 single point (40 atoms, 4 k-points, spin-polarised): 2.0 min on 32 vCPUs (Intel Xeon).", "Together these used 9.9 vCPU-hours."]}}